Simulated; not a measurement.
{"interface": "coincidence interface of Al(111) with Al2-terminated α-Al2O3(0001)", "series": ["Clean interfaces of Al(111) with liners and caps", "Clean interfaces of conductors with Al2-terminated α-Al2O3(0001)"], "method": "Plane-wave PAW r²SCAN in our DFT code, at 0 K, with a smooth cutoff centred on 540 eV. The cell is a superlattice of 160 atoms and 83 Å², with no vacuum. The wire, Al, has its own lattice, and its partner is strained to fit. The atoms and the period were relaxed with 3×3 k-points in the plane and 0.25 eV of Gaussian smearing. The works are from single points with 4×4 k-points and 0.2 eV, extrapolated to no smearing, each with a search for lower electronic states, magnetic ones included. The superlattice's k-points are staggered along z on purpose, for which our DFT code can warn of an asymmetric mesh. A parted cell has 13 Å of vacuum and a dipole correction, and was shaken and relaxed, with the atoms at the superlattice's second interface held. No reconstruction of a bare face was searched for. r²SCAN+rVV10, PBEsol and RPBE are single points on those structures, scaled to their own volumes of Al.", "search": "The learned potentials PET-MAD-XS and PET-MAD proposed forms of a slab, in two independent searches. They made 68 relaxations and 96 short anneals, over translations of one crystal and over the number of Al atoms at the interface. DFT's low forms then had 28 anneals of 20 ps on another learned potential. The orientation and the partner's termination were chosen, and not searched. The interface was kept sharp, so mixing and reaction weren't tried. r²SCAN relaxed 23 of the forms. The lowest (on the finer mesh, where several were close), or a more symmetric one within 0.03 eV of it, was closed into the superlattice, whose second interface is as cut. That was relaxed again when shaken, and with the potential's likeliest vacancies and extra Al atoms. Nothing there was over 0.05 eV lower.", "known_errors": "On the same structures of nine interfaces with small repeats and no magnetic metal, two of them with compound wires, VASP's r²SCAN (with rVV10 for one), on other k-points, gave works of separation within 0.05 J/m², and within 1.4%, of our DFT code's. In 12 interfaces with elemental wires that were drawn at random, and in five on SiO2, further anneals of twice the length, from another seed, found no form over 0.05 eV lower. No conductor's thickness was tested. A real liner is often amorphous, off its formula, oxidised or mixed with the wire, and a small cell has no widely spaced misfit dislocations.", "lab_check": "This sort missed its lab check, of works of adhesion. Differences between pairs were off by 1.35 J/m², or 143% of their measured size. Ours was the weakest of the one to three interfaces that we calculated for a pair. Those are at 0 K, and their bare faces can be far more reactive than real ones, while most measurements were made hot.", "works": {"about": "The work of adhesion parts the two materials, and leaves a perfect face of Al. It's also the work of separation. The last work parts the wire itself, and leaves its 12 nearest atoms in the cell on the partner, in the nearest minimum.", "work_of_parting_within_the_wire_J_m2": {"r²SCAN": 1.67, "r²SCAN+rVV10": 1.97, "PBEsol": 1.8, "RPBE": 1.37}, "with_a_thicker_partner": {"about": "The change in r²SCAN's work of adhesion, on the relaxations' mesh, when the partner's middle is repeated and both cells are relaxed again.", "changes": [{"partner_thickness_A": 24.0, "J_m2": 0.02, "percent": 0.9}]}}, "r²SCAN": {"surface_cells_of_wire_and_partner": [3, 1], "angle_between_their_shortest_lattice_vectors_deg": 30.0, "wire_strain_percent": 0, "partner_principal_strains_percent": [2.8, 2.8], "wire_thickness_A": 13.8, "partner_thickness_A": 11.2, "wire_atoms_in_a_full_layer": 12, "wire_atoms_added_at_the_interface": 0, "wires_outer_layers": [{"atoms": 12, "spacing_from_the_partners_first_layer_A": 2.05}], "pairs_across_the_interface": {"Al-Al": {"shortest_A": 2.65, "within_2.9_A": {"pairs_per_nm2": 28.9, "mean_A": 2.76}}, "Al-O": {"shortest_A": 3.69}}, "layers": {"the wire's first layer": {"Al": {"atoms": 12, "range_of_heights_A": 0.0}}, "the partner's first layer": {"Al": {"atoms": 4, "range_of_heights_A": 0.0}}, "the wire's middle": {"Al": {"atoms": 24}}, "the partner's middle": {"Al": {"atoms": 8}, "O": {"atoms": 24}}}, "work_functions_of_the_bare_faces_eV": {"wire": 4.09}, "with_more_or_fewer_of_the_wires_atoms": {"about": "These are on the relaxations' mesh, with atoms taken from or given to bulk Al. The search's slabs have only about 8 Å of the wire, with a free face, and could slide and rebuild. The defects began in the wire's first two layers, and were relaxed with the period and the second interface held, so the two can differ.", "lowest_formation_energy_found_in_the_superlattice_eV": {"vacancy": 0.7, "extra atom": 2.37}, "lowest_slab_found_by_atoms_added_eV": {"-5": 1.8, "-4": 1.33, "-3": 0.81, "-2": 0.31, "-1": 0.8, "0": 0.0, "+1": 1.89}}}, "structure": {"about": "The superlattice's repeat, relaxed in r²SCAN, in Å. The interface is at z = 12.47, with the wire below it, and x is the wire's [-101].", "cell": [[4.237, 2.446, 0.0], [-4.237, 2.446, 0.0], [0.0, 0.0, 24.939]], "atoms": ["Al 4.231 2.443 0.050", "Al 1.421 4.050 2.236", "Al 0.006 1.653 2.236", "Al 2.790 1.627 2.236", "Al -2.829 3.255 4.532", "Al -0.011 3.258 4.532", "Al 2.820 3.263 4.532", "Al -1.419 2.443 6.847", "Al 4.231 2.443 6.848", "Al 1.406 2.443 6.853", "Al -0.008 1.623 9.140", "Al -1.414 4.075 9.140", "Al 1.403 4.078 9.140", "Al -2.791 3.276 11.446", "Al -0.012 3.215 11.446", "Al 2.783 3.285 11.446", "Al 4.231 2.443 13.493", "Al -1.419 2.443 13.838", "O -0.009 1.494 14.780", "O -1.303 4.139 14.780", "O 1.291 4.142 14.780", "Al 1.406 2.443 15.545", "Al 4.231 2.443 16.105", "O 1.403 0.951 16.922", "O 2.699 3.187 16.922", "O 0.115 3.192 16.922", "Al -1.419 2.443 17.704", "Al 1.406 2.443 18.213", "O -1.423 3.936 19.058", "O -2.710 1.694 19.058", "O -0.125 1.700 19.058", "Al 4.231 2.443 19.835", "Al -1.419 2.443 20.365", "O -0.020 3.400 21.197", "O -2.948 3.177 21.197", "O -1.290 0.753 21.197", "Al 1.406 2.443 21.982", "Al 4.231 2.443 22.500", "Al 1.406 2.443 24.580", "Al -1.419 2.443 24.854"]}, "run_times": ["search for the interface's forms with the learned potentials PET-MAD-XS and PET-MAD, 2 runs (136 atoms): 1,074 to 1,294 s each on 16 vCPUs (AMD EPYC).", "r²SCAN relaxation of a bulk crystal, in our DFT code, 2 runs (4 to 30 atoms): 7 to 15 s each on 8 vCPUs (AMD EPYC).", "r²SCAN relaxation, in our DFT code, 13 runs (131 to 137 atoms): 28 to 66 s each on 16 vCPUs (AMD EPYC).", "anneals by molecular dynamics, and relaxations with a learned potential, and not DFT, 7 runs (131 to 137 atoms): 154 to 399 s each on one shared H100.", "r²SCAN relaxation, in our DFT code, 16 runs (131 to 161 atoms): 9 to 15 s each on one H200.", "r²SCAN relaxation, in our DFT code, 3 runs (134 to 159 atoms): 9 to 12 s each on one H100.", "r²SCAN single point, in our DFT code, 4 runs (136 to 160 atoms): 7 to 17 s each on one H200.", "search for the second interface's translation with the learned potential PET-MAD (160 atoms): 40 s on 8 vCPUs (AMD EPYC).", "search for vacancies and extra atoms with the learned potential PET-MAD (160 atoms): 214 s on 16 vCPUs (AMD EPYC).", "r²SCAN single point, in our DFT code (160 atoms): 17 s on one H100.", "r²SCAN+rVV10 relaxation of a bulk crystal, in our DFT code (4 atoms): 8 s on 8 vCPUs (AMD EPYC).", "r²SCAN+rVV10 single point, in our DFT code, 3 runs (160 atoms): 14 to 19 s each on one H200.", "PBEsol relaxation of a bulk crystal, in our DFT code (4 atoms): 9 s on 8 vCPUs (AMD EPYC).", "PBEsol single point, in our DFT code, 2 runs (160 atoms): 11 to 13 s each on one H100.", "RPBE relaxation of a bulk crystal, in our DFT code (4 atoms): 7 s on 8 vCPUs (AMD EPYC).", "RPBE single point, in our DFT code (160 atoms): 14 s on one H100.", "PBEsol single point, in our DFT code (160 atoms): 11 s on one H200.", "RPBE single point, in our DFT code, 2 runs (160 atoms): 13 to 14 s each on one H200.", "r²SCAN relaxation, in our DFT code, 4 runs (160 to 280 atoms): 19 to 270 s each on 32 vCPUs (AMD EPYC, Intel Xeon)."]}